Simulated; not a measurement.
{"formula": "In11Te16", "space_group": "P-4m2", "property": "orbital make-up of the electronic states", "method": {"name": "r²SCAN+rVV10, with Löwdin's projections of the states", "program": "our DFT code", "known_error": "In our tests on 61 crystals, our DFT code and VASP agreed within 0.05 eV on a centre and 1 point on a share nine times in ten, but another choice of orbitals often changes a share by 10 to 60% of itself, and typically moves a centre by 0.1 eV, or by 0.3 for an early metal's d and 0.7 for a metal's p."}, "notes": ["Our DFT code projects the states on free atoms' orbitals, made orthogonal by Löwdin's method, and our own script averages over energy, so counts and shares are approximate.", "A shell's centre is the mean energy of the middle 80% of its filled states, over all its element's atoms, and its marks are the means around their 10% and 90% points. Its count includes its share of the bonds, so a formally empty shell has one too.", "Energies are from the Fermi level, and states are counted down to −17 eV. A shell may have gaps between its marks, so its centre is a mean and needn't be a level. Weight in a distant band can pull a mark far out, and the centre too.", "Densities of states are of both spins, and are converged to about 5%, except beside narrow peaks and in dips. Those at the Fermi level are averaged over about 0.1 eV, so beside a steep edge they take in its tail.", "The rest of the states lies in shells that aren't named, such as most elements' outer s, or in no orbital, as between the atoms.", "These states are calculated without spin–orbit coupling, which would split In 5p and Te 5p."], "values": {"filled_shells": {"In 5s": {"electrons_per_atom": 1.1, "centre_eV": -6.38, "lower_mark_eV": -11.2, "upper_mark_eV": -3.5}, "In 5p": {"electrons_per_atom": 1.8, "centre_eV": null, "lower_mark_eV": null, "upper_mark_eV": -2.0}, "Te 5s": {"electrons_per_atom": 1.7, "centre_eV": -11.42, "lower_mark_eV": -12.4, "upper_mark_eV": -7.7}, "Te 5p": {"electrons_per_atom": 4.3, "centre_eV": -2.83, "lower_mark_eV": -5.8, "upper_mark_eV": -1.2}}, "states_at_the_fermi_level_per_eV_per_atom": 0.16, "mean_states_per_eV_per_atom_in_ranges_from_the_fermi_level": {"−1.5 to 0 eV": 0.39, "−0.3 to 0 eV": 0.1, "0 to 0.3 eV": 0.23, "0 to 1.5 eV": 0.41}, "shares_at_the_fermi_level_percent": {"Te 5p": 41, "In 5s": 35, "In 5p": 15, "Te 5s": 5, "the rest": 4}, "states_at_the_fermi_level_per_eV_per_atom_of_its_element": {"In 5s": 0.13, "In 5p": 0.059, "Te 5s": 0.013, "Te 5p": 0.11}}, "structure": {"cell": {"a": 8.623, "c": 12.188}, "sites": [["In", "1a", 0, 0, 0], ["In", "2g", 0, 0.5, 0.2563], ["In", "4j", 0.2776, 0, 0.381], ["In", "4k", 0.2562, 0.5, 0.8575], ["Te", "4j", 0.2244, 0, 0.6206], ["Te", "4j", 0.2661, 0, 0.1331], ["Te", "4k", 0.2527, 0.5, 0.6213], ["Te", "4k", 0.2609, 0.5, 0.112]], "relaxed_in": "r²SCAN+rVV10", "starting_structure": "a guess, made by putting other elements into another crystal's structure, and relaxing or resizing it with learned potentials"}, "ground_state": {"method": "r²SCAN+rVV10", "program": "our DFT code", "energy_above_hull_meV_per_atom": 62, "magnetic_order": "none"}, "notes_on_the_results": {"notes": ["Part of In 5p lies far down, among the s bands, which pull its lower mark down to −11.8 eV, and can pull its centre too, which comes out at −5.18 eV, so neither is given as a value.", "Within 1.5 eV of the Fermi level the density of states, per eV and atom and averaged over about 0.1 eV, is highest (0.94) at −1.20 eV. Within 1.5 eV of the Fermi level it is lowest (0.007) at −0.65 eV."]}, "run_times": {"this_property": ["Our DFT code, r²SCAN+rVV10 single point with density of states (27 atoms, 48 k-points, 384-point k-mesh for the density of states): 7.4 min on 16 vCPUs (Intel Xeon)."]}}